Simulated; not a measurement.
{"formula": "LaPd4Al", "space_group": "Cmmm", "property": "Bader charges", "method": {"name": "r²SCAN, with Bader's analysis of the density", "program": "our DFT code", "known_error": "In our tests on over 100 crystals, our DFT code's and VASP's mean charges of an element differed by 0.01 e in the median, and by about 0.3 e at most, in perchlorates, where our DFT code's match a calculation with all the electrons."}, "notes": ["A Bader charge is not an oxidation state: in a salt it's usually smaller, and in an alloy it also counts how the atoms share the space.", "Our own script averages the atoms' charges, and gives any maximum of the density on a bond between two like atoms of a non-metal or metalloid to those atoms.", "Electrons between the atoms, as in an electride, count as an atom's unless the density has a maximum there."], "structure": {"cell": {"a": 5.646, "b": 8.724, "c": 4.428}, "sites": [["La", "2a", 0, 0, 0], ["Pd", "4f", 0.25, 0.25, 0.5], ["Pd", "4i", 0, 0.3408, 0], ["Al", "2c", 0.5, 0, 0.5]], "relaxed_in": "r²SCAN", "starting_structure": "a guess, made by putting other elements into another crystal's structure, and relaxing or resizing it with learned potentials"}, "values": {"mean_charges_e": {"La": 1.64, "Pd": -0.83, "Al": 1.69}, "mean_basin_volumes_Å3": {"La": 20.9, "Pd": 20.1, "Al": 7.9}}, "ground_state": {"method": "r²SCAN", "program": "our DFT code", "energy_above_hull_meV_per_atom": 2, "magnetic_order": "none"}, "run_times": {"this_property": ["Our DFT code, r²SCAN single point with Bader charges (6 atoms, 768 k-points): 28 s on 4 vCPUs (AMD EPYC)."]}}